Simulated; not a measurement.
{"property": "how strain changes a point defect's energies", "host": "polar orthorhombic HfO2", "formula": "HfO2", "defect": "La on a site of Hf", "symbol": "La_Hf", "method": "Plane-wave PAW DFT, in a supercell of 144 sites with one k-point away from Γ, Gaussian smearing of 0.01 eV and no symmetry, at 0 K and without vibrations, dispersion or spin–orbit coupling. Each charge starts from its own lowest site, structure and spin, which a search of many sites, rebonded shapes and random moves had found in r²SCAN and HSE06, without strain and with an older build. HSE06 relaxed the atoms to 0.005 eV/Å without strain, and to 0.01 at each strain of the series. DD-r²SCAN and r²SCAN each moved the atoms again, without strain. Each method has its own lattice and elastic constants, and its cutoff's middle is 510 eV in HSE06, 570 eV in DD-r²SCAN and 570 eV in r²SCAN. DD-r²SCAN is a dielectric-dependent global hybrid on r²SCAN, whose 21.2% of exact exchange is the inverse of r²SCAN's optical permittivity. Each relaxed cell was searched for lower electronic states. A strained one starts from the unstrained structure and magnetic order, so another form may come lower under strain. Dipoles come from the stress less the perfect supercell's, averaged over the defect's own symmetry. Charged formation energies have Kumagai and Oba's correction, with r²SCAN's static permittivity and its slope in the strain. Their dipoles take the band edge's own slope, in place of the program's estimated offset.", "known_error": "Against measurements, and as a share of their mean size, HSE06 missed the volumes of 12 dopants in Si, Ge, GaAs and diamond by 20% on average, the pressure shifts of 16 levels in Si, Ge, GaAs and InP by 19%, and the traceless dipoles of 6 defects in Si and diamond by 26%, with every clear sign right. Most of those levels' shifts are largely the band's own. No other host was checked, and so no oxide or nitride.", "definitions": "Strain and stress are positive in tension. The conventional cell's a lies along x and its b in the plane of x and y, and tensors are listed as xx, yy, zz, yz, xz and xy. The elastic dipole is minus the formation energy's slope in the strain, with the atoms' chemical potentials fixed. The relaxation volume is that energy's slope in the pressure, where 1 Å³ is 6.24 meV/GPa. It's the crystal's change of volume at a fixed number of sites. An atom's listed neighbours are only its nearest, and may leave out bonds that are over about a tenth longer. A charged defect's values depend on where its electrons go, and have the Fermi level tied to the valence band's top unless they name the conduction band. Where a strain splits either edge, dipoles and slopes take its mean, while the series takes the highest valence state and the lowest conduction one. Under biaxial strain the crystal is a film on the named plane with a free face, and under uniaxial stress a bar along the named direction with free sides, both by linear elasticity. The values hold only for the printed form and its copies under the host's symmetry. Any form on an unlike site or along an unlike bond wasn't strained, though it can lie close in energy and have slopes of the other sign.", "notes": ["By the search it can also take the charge 0, +1 and +2, at which it wasn't strained."], "host_crystal": {"space_group": "Pca2_1", "a_b_c_Å": {"HSE06": [5.245, 5.034, 5.061], "DD-r²SCAN": [5.226, 5.017, 5.043], "r²SCAN": [5.246, 5.03, 5.059]}, "volume_per_atom_Å3": {"HSE06": 11.14, "DD-r²SCAN": 11.02, "r²SCAN": 11.12}, "bulk_modulus_GPa": {"HSE06": 222, "DD-r²SCAN": 235, "r²SCAN": 223}, "elastic_constants_in_HSE06_GPa": {"C11": 384, "C12": 146, "C13": 108, "C22": 425, "C23": 134, "C33": 416, "C44": 100, "C55": 93, "C66": 137}, "band_gap_eV": {"HSE06": 6.09, "DD-r²SCAN": 6.9, "r²SCAN": 4.94}, "gap_under_pressure_meV_per_GPa": {"HSE06": 8.8, "DD-r²SCAN": 11.3, "r²SCAN": 11.1}, "dipole_to_add_per_unit_charge_for_the_conduction_band_in_HSE06_eV": [-0.1, 2.9, 3.4, 0.0, 0.0, 0.0]}, "states": [{"charge": -1, "net_spin_μB": 0, "structure_in_HSE06": {"point_group_within_0.1_Å": "1", "in_words": "One La has 7 O at 2.22 to 2.45 Å and 1 O at 2.98 Å, and lies on a site of Hf, which in the perfect crystal has 7 neighbours at a mean 2.15 Å. The host's other largest moves are O by 0.30 Å.", "nearest_atoms_Å": ["La 0.00 0.00 0.00", "O -0.86 1.84 -0.88", "O -1.42 -1.21 1.34", "O 1.97 1.00 -0.85", "O 0.70 0.95 2.07", "O -1.61 -1.21 -1.37", "O 1.26 -1.56 -1.37", "O 1.39 -1.51 1.33", "O -1.92 1.54 1.69"]}, "Bader_charges_and_volumes_in_HSE06": "La +2.18 e and 15.9 Å³; the perfect host's Hf +2.78 e and 9.7 Å³; the perfect host's O -1.39 e and 11.9 Å³", "elastic_dipole_eV": {"HSE06": [16.1, 23.3, 20.8, -3.1, 1.4, -0.3], "DD-r²SCAN": [17.6, 24.7, 21.8, -3.1, 1.5, -0.3], "r²SCAN": [16.7, 23.5, 21.0, -3.0, 1.3, -0.3]}, "relaxation_volume_Å3": {"HSE06": 14.3, "DD-r²SCAN": 14.4, "r²SCAN": 14.5}, "relaxation_volume_with_the_Fermi_level_at_the_conduction_band_Å3": {"HSE06": 12.9, "DD-r²SCAN": 12.6, "r²SCAN": 12.7}, "slopes_of_the_formation_energy": {"meV_per_%_of_biaxial_strain": {"(0 0 1)": {"HSE06": -272, "DD-r²SCAN": -292, "r²SCAN": -276}}, "meV_per_%_of_strain_under_uniaxial_stress": {"[1 0 0]": {"HSE06": -58, "DD-r²SCAN": -63, "r²SCAN": -59}}}}], "agreement_of_the_methods": "Each of the defect's volumes and slopes has 3 methods. Of the 4 that aren't close to zero, they agree on every sign, and their range is a median 4% of the largest size.", "series_in_HSE06": {"hydrostatic_pressure": {"volume_change_%": [-1.5, 0.0, 1.5], "pressure_GPa": [3.48, 0.0, -3.15], "band_gap_eV": [6.121, 6.085, 6.062], "charge_-1": {"change_in_formation_energy_meV": [304, 0, -290], "mean_distance_from_La_to_its_7_nearest_O_Å": [2.356, 2.368, 2.38]}}, "biaxial_strain_on_(0 0 1)": {"strain_%": [-2.0, -1.0, 0.0, 1.0, 2.0], "stress_GPa": [-10.51, -5.04, 0.0, 4.52, 8.34], "volume_change_per_unit_strain": 1.42, "band_gap_eV": [6.093, 6.098, 6.085, 6.081, 6.102], "rise_of_the_valence_top_beyond_its_mean_slope_meV": [17, -2, 0, -3, -18], "charge_-1": {"change_in_formation_energy_meV": [532, 277, 0, -266, -506], "mean_distance_from_La_to_its_7_nearest_O_Å": [2.347, 2.357, 2.368, 2.379, 2.392]}}, "uniaxial_stress_along_[1 0 0]": {"strain_%": [-1.0, 0.0, 1.0], "stress_GPa": [-3.36, 0.0, 3.11], "volume_change_per_unit_strain": 0.54, "band_gap_eV": [6.071, 6.085, 6.102], "charge_-1": {"change_in_formation_energy_meV": [59, 0, -56], "mean_distance_from_La_to_its_7_nearest_O_Å": [2.364, 2.368, 2.371]}}}, "run_times": ["HSE06 relaxation and search for lower states of the perfect supercell, in the DFT code (144 atoms): 43 s on one H200.", "HSE06 relaxation and search for lower states, in the DFT code (144 atoms): 42 s on one H200.", "HSE06 relaxations and searches for lower states under strain of the perfect supercell, in the DFT code, 3 runs (144 atoms): 71 to 142 s each on one H200.", "HSE06 relaxations and searches for lower states under strain, in the DFT code (144 atoms): 272 s on one H200.", "DD-r²SCAN relaxation and search for lower states of the perfect supercell, in the DFT code (144 atoms): 57 s on one H100.", "DD-r²SCAN relaxation and search for lower states, in the DFT code (144 atoms): 52 s on one H200.", "r²SCAN relaxation and search for lower states of the perfect supercell, in the DFT code (144 atoms): 171 s on 16 vCPUs (AMD EPYC).", "r²SCAN relaxation and search for lower states, in the DFT code (144 atoms): 213 s on 16 vCPUs (AMD EPYC)."]}